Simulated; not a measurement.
{"formula": "CsSnPO4", "space_group": "Pnma", "property": "orbital make-up of the electronic states", "method": {"name": "r²SCAN, with Löwdin's projections of the states", "program": "our DFT code", "known_error": "In our tests on 61 crystals, our DFT code and VASP agreed within 0.05 eV on a centre and 1 point on a share nine times in ten, but another choice of orbitals often changes a share by 10 to 60% of itself, and typically moves a centre by 0.1 eV, or by 0.3 for an early metal's d and 0.7 for a metal's p."}, "notes": ["Our DFT code projects the states on free atoms' orbitals, made orthogonal by Löwdin's method, and our own script averages over energy, so counts and shares are approximate.", "A shell's centre is the mean energy of the middle 80% of its filled states, over all its element's atoms, and its marks are the means around their 10% and 90% points. Its count includes its share of the bonds, so a formally empty shell has one too.", "What a shell has below the lowest energy that is counted, as in the 2s bands of N, O and F, is left out, so its count can be short.", "Energies are from the valence-band top, and states are counted down to −12 eV, or −17 for Cs 5p and Sn 5s. A shell may have gaps between its marks, so its centre is a mean and needn't be a level. Weight in a distant band can pull a mark far out, and the centre too.", "The shares of the highest filled and the lowest empty state are means over any states that are degenerate with them. Those within 0.3 eV can differ, since a flatter band nearby can outweigh that state.", "The rest of the states lies in shells that aren't named, such as most elements' outer s, or in no orbital, as between the atoms. Most metals' empty p shells aren't projected on, so their neighbours' counts and shares take in part of that weight.", "The empty d shell of Cs isn't projected on, so the other atoms' shares take in part of that weight.", "These states are calculated without spin–orbit coupling, which would split Cs 5p and Sn 5p.", "The remaining notes are on the crystal's structure and ground state.", "The gap in r²SCAN is typically 20 to 30% too narrow, by our tests."], "structure": {"cell": {"a": 16.132, "b": 5.503, "c": 6.245}, "sites": [["Cs", "4c", 0.1881, 0.25, 0.2299], ["Sn", "4c", 0.0234, 0.25, 0.778], ["P", "4c", 0.4021, 0.25, 0.1038], ["O", "4c", 0.353, 0.25, 0.8979], ["O", "4c", 0.498, 0.25, 0.0587], ["O", "8d", 0.1181, 0.5191, 0.7382]], "relaxed_in": "r²SCAN", "starting_structure": "a guess, made by putting other elements into another crystal's structure, and relaxing or resizing it with learned potentials"}, "values": {"filled_shells": {"Cs 5p": {"electrons_per_atom": 6.0, "centre_eV": -7.25, "lower_mark_eV": -7.5, "upper_mark_eV": -6.5}, "Sn 5s": {"electrons_per_atom": 1.6, "centre_eV": -3.73, "lower_mark_eV": -8.4, "upper_mark_eV": -0.2}, "Sn 5p": {"electrons_per_atom": 1.2, "centre_eV": -3.23, "lower_mark_eV": -7.1, "upper_mark_eV": -0.4}, "P 3p": {"electrons_per_atom": 1.1, "centre_eV": -5.65, "lower_mark_eV": -7.4, "upper_mark_eV": -3.5}, "O 2p": {"electrons_per_atom": 5.0, "centre_eV": -3.43, "lower_mark_eV": -6.9, "upper_mark_eV": -1.2}}, "shares_within_0.3_eV_of_the_valence_band_top_percent": {"Sn 5s": 42, "O 2p": 41, "Sn 5p": 14, "the rest": 3}, "shares_within_0.3_eV_of_the_conduction_band_bottom_percent": {"Sn 5p": 68, "O 2p": 10, "Sn 5s": 2, "the rest": 19}, "shares_of_the_highest_filled_state_percent": {"Sn 5s": 47, "O 2p": 37, "Sn 5p": 12, "P 3p": 1, "the rest": 3}, "shares_of_the_lowest_empty_state_percent": {"Sn 5p": 69, "O 2p": 10, "Sn 5s": 1, "P 3p": 1, "the rest": 20}}, "ground_state": {"method": "r²SCAN", "program": "our DFT code", "energy_above_hull_meV_per_atom": 0, "magnetic_order": "none"}, "notes_on_the_results": {"notes": ["The highest energy at which Cs 5p holds most of the states is −6.93 eV, with no empty range between that and the next filled states."]}, "run_times": {"this_property": ["Our DFT code, r²SCAN single point with density of states (28 atoms, 60 k-points, 360-point k-mesh for the density of states): 1.9 min on 16 vCPUs (Intel Xeon)."]}}